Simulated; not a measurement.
{"series": "Ordered monolayers: R = 11-hydroxyundecyl; bare Mo(110); 4.09 molecules per nm²", "what_changes": "the head", "about": "These values are gathered from the members' own records, and the series may have further members that aren't given here. A pair of members is compared in the methods that have both. The methods disagree on it if two put it in opposite orders, each by more than any stated margin, and it's otherwise too close to tell if one is within that margin. Signs are counted likewise. A percentage is null where the mean size is within the margin. Agreement between methods doesn't show that they're right.", "quantities": [{"quantity": "the energy of the equation, per molecule, in eV", "methods_and_checks": ["Plane-wave PAW DFT in VASP 6.6.1, at 0 K with no vibrations. rev-vdW-DF2 relaxed the structures, and r²SCAN+rVV10, optB88-vdW and BEEF-vdW are single points on those. These calculations missed our marks against measured monolayers, as their changes of work function are off by 69 to 87%, mostly too negative, and their energies are unchecked. A second, harder search of 55 random layers found a packing over 0.1 eV lower for 3 of them, by up to 0.3 eV (16%). It moved their changes of work function, which depend strongly on the packing, by about 0.14 eV (12%) on average, and by up to 1.6 eV."], "members": [{"member": "R–COOH → RCOO* + ½ H₂", "note": "A carboxylate has bent over, and binds through its carbon too, with two single C–O bonds. Its dipole is unlike the upright form's.", "rev-vdW-DF2": -3.24, "r²SCAN+rVV10": -3.41, "optB88-vdW": -3.66, "BEEF-vdW": -2.41}, {"member": "R–PO(OH)₂ → RPO₃H* + ½ H₂", "rev-vdW-DF2": -3.65, "r²SCAN+rVV10": -3.89, "optB88-vdW": -4.17, "BEEF-vdW": -2.92}, {"member": "R–SH → RS* + ½ H₂", "rev-vdW-DF2": -3.38, "r²SCAN+rVV10": -3.58, "optB88-vdW": -3.68, "BEEF-vdW": -2.93}], "agreement": {"margin": 0.1, "all methods": {"on_each_member's_sign": {"agree": 3, "disagree": 0}, "on_each_pair's_order": {"agree": 1, "disagree": 0, "too_close_to_tell": 2}}, "r²SCAN+rVV10 against rev-vdW-DF2": {"on_each_member's_sign": {"agree": 3, "disagree": 0}, "on_each_pair's_order": {"agree": 3, "disagree": 0}, "mean_difference": -0.203, "mean_absolute_difference_as_percent_of_the_mean_size": 5.9, "mean_absolute_difference_in_changes_between_members_as_percent_of_their_mean_size": 17.1}, "optB88-vdW against rev-vdW-DF2": {"on_each_member's_sign": {"agree": 3, "disagree": 0}, "on_each_pair's_order": {"agree": 2, "disagree": 0, "too_close_to_tell": 1}, "mean_difference": -0.413, "mean_absolute_difference_as_percent_of_the_mean_size": 12.1, "mean_absolute_difference_in_changes_between_members_as_percent_of_their_mean_size": 53.7}, "BEEF-vdW against rev-vdW-DF2": {"on_each_member's_sign": {"agree": 3, "disagree": 0}, "on_each_pair's_order": {"agree": 2, "disagree": 0, "too_close_to_tell": 1}, "mean_difference": 0.67, "mean_absolute_difference_as_percent_of_the_mean_size": 19.6, "mean_absolute_difference_in_changes_between_members_as_percent_of_their_mean_size": 92.7}}}, {"quantity": "the change of work function, in eV", "methods_and_checks": ["Plane-wave PAW DFT in VASP 6.6.1, at 0 K with no vibrations. rev-vdW-DF2 relaxed the structures, and r²SCAN+rVV10, optB88-vdW and BEEF-vdW are single points on those. These calculations missed our marks against measured monolayers, as their changes of work function are off by 69 to 87%, mostly too negative, and their energies are unchecked. A second, harder search of 55 random layers found a packing over 0.1 eV lower for 3 of them, by up to 0.3 eV (16%). It moved their changes of work function, which depend strongly on the packing, by about 0.14 eV (12%) on average, and by up to 1.6 eV."], "members": [{"member": "R–COOH → RCOO* + ½ H₂", "note": "A carboxylate has bent over, and binds through its carbon too, with two single C–O bonds. Its dipole is unlike the upright form's.", "rev-vdW-DF2": -1.32, "r²SCAN+rVV10": -1.37, "optB88-vdW": -1.25, "BEEF-vdW": -1.13}, {"member": "R–PO(OH)₂ → RPO₃H* + ½ H₂", "rev-vdW-DF2": -1.91, "r²SCAN+rVV10": -2.01, "optB88-vdW": -1.88, "BEEF-vdW": -1.78}, {"member": "R–SH → RS* + ½ H₂", "rev-vdW-DF2": -3.1, "r²SCAN+rVV10": -3.17, "optB88-vdW": -3.05, "BEEF-vdW": -2.92}], "agreement": {"margin": 0.3, "all methods": {"on_each_member's_sign": {"agree": 3, "disagree": 0}, "on_each_pair's_order": {"agree": 3, "disagree": 0}}, "r²SCAN+rVV10 against rev-vdW-DF2": {"on_each_member's_sign": {"agree": 3, "disagree": 0}, "on_each_pair's_order": {"agree": 3, "disagree": 0}, "mean_difference": -0.0733, "mean_absolute_difference_as_percent_of_the_mean_size": 3.5, "mean_absolute_difference_in_changes_between_members_as_percent_of_their_mean_size": 2.8}, "optB88-vdW against rev-vdW-DF2": {"on_each_member's_sign": {"agree": 3, "disagree": 0}, "on_each_pair's_order": {"agree": 3, "disagree": 0}, "mean_difference": 0.05, "mean_absolute_difference_as_percent_of_the_mean_size": 2.4, "mean_absolute_difference_in_changes_between_members_as_percent_of_their_mean_size": 2.2}, "BEEF-vdW against rev-vdW-DF2": {"on_each_member's_sign": {"agree": 3, "disagree": 0}, "on_each_pair's_order": {"agree": 3, "disagree": 0}, "mean_difference": 0.167, "mean_absolute_difference_as_percent_of_the_mean_size": 7.9, "mean_absolute_difference_in_changes_between_members_as_percent_of_their_mean_size": 3.4}}}]}